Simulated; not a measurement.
{"material": "F-43m GaN(100) on Pa-3 ZnSe₂(100)", "family": "junctions of semiconductors and insulators", "design": {"substrate": "ZnSe2", "film": "GaN F-43m", "fit": 1}, "method": "One abrupt interface between two stoichiometric slabs in vacuum, at 0 K, with the film strained to the substrate. Indices are on the axes of each space group's standard setting. Each crystal was relaxed beforehand in r²SCAN+rVV10 in VASP. The learned potential PET-MAD ranked its faces and endings, and with D3 chose the arrangement, and but for magnetic metals and some other magnets set the film's thinning and inner displacements and each slab's far face, which DFT holds as they are. r²SCAN+rVV10 in our DFT code (PAW, 480 eV, dipole correction) relaxed up to 6 Å on each side of the interface, and the same atoms of each slab alone, for up to three pairs of endings. The values are those of the pair with the highest work of separation less the cost of its two cuts, which is the potential's less what the bare slabs gain in DFT. Band edges are those of the unstrained bulk crystals in HSE06, plus any spin–orbit shift from r²SCAN in VASP, lined up by the atoms' potentials in each slab's middle, and followed to the interface along any field there.", "check_against_measurements": {"summary": "The valence offsets were compared with published measurements on 103 pairs, whatever face was measured, and the conduction offsets on 40, many of them derived from measured gaps. They were 0.91 and 0.93 eV off (root mean square). Half of the valence offsets were within 0.38 eV, but 19 missed by over 1 eV, and the worst by 3.9 eV. Sorted afterwards, those with a face that is said to be made neutral by a partly filled plane, or with a warning of a field, did no better than predicting no change, and those with a gap of over 6 eV were about 1.2 eV off. The work and the dipole are unchecked. About a fifth of the library was added after this comparison: most of its magnets, ordered alloys and semimetals, every crystal of over 24 atoms, and those with Pr, Nd or a noble gas.", "properties": {"valence offset": {"bar": "missed, with a mean error in a change of 0.92 eV, against a bar of 0.35 and 1.76 for predicting no change", "least_change_taken_as_resolved": "0.95 eV"}, "conduction offset": {"bar": "missed, with a mean error in a change of 0.70 eV, against a bar of 0.35 and 1.42 for predicting no change", "least_change_taken_as_resolved": "0.95 eV"}}}, "known_limit": "Our DFT code often warns that a k-mesh, which is shifted off Γ, lacks the crystal's symmetry. For 107 bulk crystals with that warning, the HSE06 gaps were within 0.1 eV of VASP's. Its effect on the slabs is untested.", "warnings": ["Nothing tests how far the two crystals would react in time, or whether this interface could be grown. Other faces, endings or oxygen contents can give very different values."], "caution": "Some of these results are doubtful; see the notes after them.", "substrate": {"formula": "ZnSe2", "space_group": "Pa-3", "lattice_lengths_A": [6.28, 6.28, 6.28], "face": "(100)", "cells_in_the_ending": 1, "outer_planes_before_relaxing": "Se₂, Zn₂ at 0.7 Å, Se₂ at 1.4 Å", "on_the_relaxed_bare_face": "each element's outermost atom lies at a depth of 0.0 Å for Se and 1.0 Å for Zn", "hse06_gap_eV": 1.65, "r2scan_rvv10_gap_without_spin_orbit_coupling_eV": 1.12, "spin_orbit_coupling_included": true, "bare_ionisation_energy_eV": 5.35, "bare_electron_affinity_eV": 3.7}, "film": {"formula": "GaN", "space_group": "F-43m", "lattice_lengths_A": [4.497, 4.497, 4.497], "face": "(100)", "cells_in_the_ending": 2, "outer_planes_before_relaxing": "N, Ga₂ at 1.1 Å, N₂ at 2.2 Å", "on_the_relaxed_bare_face": "each element's outermost atom lies at a depth of 0.0 Å for N and 1.2 Å for Ga", "note": "The lattice lengths are the unstrained crystal's, and the bare levels the strained film's.", "hse06_gap_eV": 3.0, "r2scan_rvv10_gap_without_spin_orbit_coupling_eV": 2.14, "spin_orbit_coupling_included": true, "bare_ionisation_energy_eV": 9.22, "bare_electron_affinity_eV": 6.22}, "fit": "4 cells of GaN(100) on 1 of ZnSe₂(100), with [01-1] along [010], in 39.4 Å² and 120 atoms; the film is strained by −1.2% and −1.2% in the plane and +1.4% along its normal", "values": {"valence_offset_eV": -2.59, "conduction_offset_eV": -1.24, "work_of_separation_J_per_m2": 2.69, "shortest_distance_across_A": 1.99, "interface_dipole_eV": 1.28, "alignment": "staggered (type II), with the lower conduction edge in GaN and the higher valence edge in ZnSe₂"}, "standard_errors": {"valence_offset_eV": 0.2, "conduction_offset_eV": 0.2, "interface_dipole_eV": 0.2}, "definitions": {"valence_offset_eV": "The film's valence edge less the substrate's.", "conduction_offset_eV": "The film's conduction edge less the substrate's.", "work_of_separation_J_per_m2": "The energy to part the interface into two relaxed slabs, with the film still strained.", "shortest_distance_across_A": "The shortest distance between an atom of the substrate and one of the film.", "interface_dipole_eV": "How far joining raises the film's levels against the substrate's, from where a common vacuum level puts them.", "standard_errors": "Rough allowances for tied endings, a field in a slab, charge in r²SCAN's bands or a semimetal's gap on the k-mesh. They aren't statistical, and leave out the method's own error."}, "search": ["the learned potential PET-MAD, with D3's dispersion, relaxed 32 placings of 2 pairs of endings, and has a work of separation of 2.48 J/m² for this one", "ZnSe₂ ends, before relaxing and in one cell of its face, in Se₂, Zn₂ at 0.7 Å, Se₂ at 1.4 Å", "GaN(100) is made neutral by a partly filled outer plane, and ends, before relaxing and in 2 cells of its face, in N, Ga₂ at 1.1 Å, N₂ at 2.2 Å"], "other_endings": ["in the same DFT with GaN ending in Ga, N₂ at 1.1 Å, Ga₂ at 2.2 Å, which ranks 0.76 J/m² behind: valence offset −0.25 eV, conduction offset +1.10 eV, dipole −0.26 eV and work of separation 1.60 J/m², with a bare ionisation energy of 5.34 eV for GaN and N–Se nearest across (its joined cell's furthest atom, of Se, moved 1.29 Å; less sure, for a rearranged joined cell and the start of a reaction or of mixing)"], "bonding": "shortest distance across 1.99 Å (N–Se, the film's atom first); contacts within 1.17 times their covalent radii and 0.7 Å of both atoms' shortest: N–Se 5.1 per nm² at 1.99 Å, N–Zn 5.1 per nm² at 2.24–2.25 Å, Ga–Se 10.1 per nm² at 2.43–2.45 Å", "structure": {"cell_A": [[6.28, 0.0, 0.0], [0.0, 6.28, 0.0], [0.0, 0.0, 60.48]], "symbols": "Se Se Zn Zn Se Se Se Se Zn Zn Se Se Se Se Zn Zn Se Se Se Se Zn Zn Se Se Se Se Zn Zn Se Se Se Se Zn Zn Se Se Se Se Zn Zn Se Se Se Se Zn Zn Se Se N Ga Ga N N Ga Ga N N Ga Ga N N Ga Ga N N Ga Ga N N Ga Ga N N Ga Ga N N Ga Ga N N Ga Ga N N Ga Ga N N Ga Ga N N Ga Ga N N Ga Ga N N Ga Ga N N Ga Ga N N Ga Ga N N Ga Ga N N Ga Ga N", "substrate_atoms": 48, "positions_from_the_learned_potential_A": [[3.84, 3.96, 7.72], [5.58, 0.82, 7.72], [6.07, 3.19, 8.69], [3.36, 0.04, 8.68], [2.44, 2.52, 9.01], [0.7, 5.67, 9.01], [3.85, 5.58, 11.0], [5.58, 2.44, 11.0], [0.07, 6.25, 11.52], [3.08, 3.11, 11.51], [2.45, 0.69, 12.3], [0.69, 3.83, 12.3], [3.82, 3.82, 14.05], [5.6, 0.68, 14.05], [0.0, 3.14, 14.74], [3.14, 0.0, 14.74], [2.46, 2.46, 15.42], [0.68, 5.6, 15.42], [3.82, 5.6, 17.19], [5.6, 2.46, 17.19], [0.0, 0.0, 17.88], [3.14, 3.14, 17.88], [2.46, 0.68, 18.56], [0.68, 3.82, 18.56], [3.82, 3.82, 20.33], [5.6, 0.68, 20.33], [0.0, 3.14, 21.02], [3.14, 0.0, 21.02], [2.46, 2.46, 21.7], [0.68, 5.6, 21.7], [3.82, 5.6, 23.47], [5.6, 2.46, 23.47], [0.0, 0.0, 24.16], [3.14, 3.14, 24.16], [2.46, 0.68, 24.84], [0.68, 3.82, 24.84], [3.83, 3.84, 26.55], [5.58, 0.7, 26.55], [6.23, 3.17, 27.35], [3.19, 0.03, 27.35], [2.48, 2.5, 27.94], [0.66, 5.65, 27.94], [3.47, 5.75, 29.76], [5.94, 2.61, 29.77], [5.74, 0.31, 29.98], [3.68, 3.45, 29.99], [3.09, 1.57, 31.74], [0.05, 4.72, 31.74], [4.64, 2.27, 52.76], [1.58, 0.45, 51.54], [4.72, 0.95, 51.54], [3.14, 0.69, 50.42], [0.0, 0.7, 50.42], [3.13, 2.27, 49.27], [3.15, 5.41, 49.26], [4.71, 2.27, 48.15], [4.71, 5.41, 48.13], [1.57, 0.7, 47.0], [4.71, 0.7, 47.0], [3.14, 0.7, 45.86], [0.0, 0.7, 45.86], [0.0, 5.41, 44.72], [0.0, 2.27, 44.72], [4.71, 2.27, 43.58], [4.71, 5.41, 43.58], [1.57, 0.7, 42.44], [4.71, 0.7, 42.44], [3.14, 0.7, 41.3], [0.0, 0.7, 41.3], [3.14, 2.27, 40.16], [3.14, 5.41, 40.16], [4.71, 2.27, 39.02], [4.71, 5.41, 39.02], [1.57, 0.7, 37.9], [4.71, 0.7, 37.9], [3.14, 0.71, 36.75], [0.0, 0.68, 36.75], [0.0, 5.4, 35.61], [0.0, 2.27, 35.66], [4.76, 2.26, 34.48], [4.66, 5.39, 34.48], [4.67, 3.82, 33.35], [4.75, 0.68, 33.35], [6.25, 0.29, 32.26], [1.5, 5.41, 52.76], [4.72, 3.59, 51.54], [1.58, 4.09, 51.54], [0.0, 3.83, 50.42], [3.14, 3.84, 50.42], [6.27, 5.41, 49.27], [0.01, 2.27, 49.26], [1.57, 5.41, 48.15], [1.57, 2.27, 48.13], [4.71, 3.84, 47.0], [1.57, 3.84, 47.0], [0.0, 3.84, 45.86], [3.14, 3.84, 45.86], [3.14, 2.27, 44.72], [3.14, 5.41, 44.72], [1.57, 5.41, 43.58], [1.57, 2.27, 43.58], [4.71, 3.84, 42.44], [1.57, 3.84, 42.44], [0.0, 3.84, 41.3], [3.14, 3.84, 41.3], [0.0, 5.41, 40.16], [0.0, 2.27, 40.16], [1.57, 5.41, 39.02], [1.57, 2.27, 39.02], [4.71, 3.84, 37.9], [1.57, 3.84, 37.9], [6.28, 3.85, 36.75], [3.14, 3.82, 36.75], [3.14, 2.26, 35.61], [3.14, 5.41, 35.67], [1.62, 5.42, 34.48], [1.52, 2.28, 34.48], [1.47, 0.71, 33.35], [1.67, 3.85, 33.35], [3.17, 3.43, 32.26]], "relaxed_positions_A": [[3.84, 3.96, 7.72], [5.58, 0.82, 7.72], [6.07, 3.19, 8.69], [3.36, 0.04, 8.68], [2.44, 2.52, 9.01], [0.7, 5.67, 9.01], [3.85, 5.58, 11.0], [5.58, 2.44, 11.0], [0.07, 6.25, 11.52], [3.08, 3.11, 11.51], [2.45, 0.69, 12.3], [0.69, 3.83, 12.3], [3.82, 3.82, 14.05], [5.6, 0.68, 14.05], [0.0, 3.14, 14.74], [3.14, 0.0, 14.74], [2.46, 2.46, 15.42], [0.68, 5.6, 15.42], [3.82, 5.6, 17.19], [5.6, 2.46, 17.19], [0.0, 0.0, 17.88], [3.14, 3.14, 17.88], [2.46, 0.68, 18.56], [0.68, 3.82, 18.56], [3.82, 3.82, 20.33], [5.6, 0.68, 20.33], [0.0, 3.14, 21.02], [3.14, 0.0, 21.02], [2.46, 2.46, 21.7], [0.68, 5.6, 21.7], [3.82, 5.6, 23.47], [5.6, 2.46, 23.47], [0.0, 0.0, 24.16], [3.14, 3.14, 24.16], [2.46, 0.68, 24.84], [0.68, 3.82, 24.84], [3.83, 3.88, 26.59], [5.59, 0.74, 26.59], [6.24, 3.2, 27.32], [3.18, 0.06, 27.32], [2.48, 2.53, 27.98], [0.66, 5.67, 27.98], [3.52, 5.78, 29.78], [5.9, 2.64, 29.78], [5.79, 0.33, 30.04], [3.63, 3.47, 30.04], [3.1, 1.48, 31.73], [0.04, 4.62, 31.73], [4.64, 2.24, 52.76], [1.58, 0.42, 51.54], [4.72, 0.92, 51.54], [3.14, 0.66, 50.41], [0.0, 0.67, 50.41], [3.13, 2.24, 49.27], [3.16, 5.38, 49.26], [4.71, 2.24, 48.14], [4.71, 5.38, 48.13], [1.57, 0.67, 47.0], [4.71, 0.67, 47.0], [3.14, 0.67, 45.86], [0.0, 0.67, 45.86], [0.0, 5.38, 44.72], [0.0, 2.24, 44.72], [4.71, 2.24, 43.58], [4.71, 5.38, 43.58], [1.57, 0.67, 42.44], [4.71, 0.67, 42.44], [3.14, 0.67, 41.3], [0.0, 0.67, 41.3], [3.14, 2.24, 40.16], [3.14, 5.38, 40.16], [4.71, 2.24, 39.02], [4.71, 5.38, 39.02], [1.57, 0.67, 37.89], [4.71, 0.67, 37.89], [3.14, 0.68, 36.75], [0.0, 0.65, 36.75], [-0.0, 5.37, 35.59], [0.0, 2.24, 35.64], [4.76, 2.22, 34.48], [4.67, 5.36, 34.48], [4.66, 3.79, 33.33], [4.76, 0.65, 33.33], [6.26, 0.26, 32.23], [1.5, 5.38, 52.76], [4.72, 3.56, 51.54], [1.58, 4.06, 51.54], [0.0, 3.8, 50.41], [3.14, 3.81, 50.41], [6.27, 5.38, 49.27], [0.02, 2.24, 49.26], [1.57, 5.38, 48.14], [1.57, 2.24, 48.13], [4.71, 3.81, 47.0], [1.57, 3.81, 47.0], [0.0, 3.81, 45.86], [3.14, 3.81, 45.86], [3.14, 2.24, 44.72], [3.14, 5.38, 44.72], [1.57, 5.38, 43.58], [1.57, 2.24, 43.58], [4.71, 3.81, 42.44], [1.57, 3.81, 42.44], [0.0, 3.81, 41.3], [3.14, 3.81, 41.3], [0.0, 5.38, 40.16], [0.0, 2.24, 40.16], [1.57, 5.38, 39.02], [1.57, 2.24, 39.02], [4.71, 3.81, 37.89], [1.57, 3.81, 37.89], [6.28, 3.82, 36.75], [3.14, 3.79, 36.75], [3.14, 2.23, 35.59], [3.14, 5.38, 35.64], [1.61, 5.38, 34.48], [1.53, 2.24, 34.48], [1.47, 0.67, 33.33], [1.67, 3.81, 33.33], [3.16, 3.4, 32.23]], "largest_force_eV_per_A": 0.049}, "notes_on_the_results": {"warnings": ["Alone, the slab of GaN has states deep in its gap, as a face that isn't fully reconstructed does. Its bare levels, the dipole and the work may therefore be far from a real surface's, and so may the line-up where the crystals hardly bond.", "In r²SCAN's narrower gaps the two crystals' bands overlap, so charge that passes between them may make the offsets too small."]}, "run_times": ["structure search with the learned potential PET-MAD and D3 (120 atoms): 294 s on 16 vCPUs (AMD EPYC).", "r²SCAN+rVV10 potentials and edges of a bulk crystal in our DFT code, 2 runs (2 to 12 atoms): 4 to 6 s each on 16 vCPUs (AMD EPYC).", "HSE06 band edges of a bulk crystal in our DFT code, 2 runs (2 to 12 atoms): 4 to 35 s each on 16 vCPUs (AMD EPYC, Intel Xeon).", "r²SCAN+rVV10 relaxation of a slab in our DFT code, 5 runs (48 to 120 atoms): 91 to 866 s each on 16 vCPUs (AMD EPYC, Intel Xeon).", "r²SCAN+rVV10 single point of a slab in our DFT code, 5 runs (48 to 120 atoms): 56 to 408 s each on 16 vCPUs (AMD EPYC, Intel Xeon)."]}